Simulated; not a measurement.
{"property": "nucleation of a metal on a surface: a small cluster, flat against heaped", "metal": "Rh", "atoms": 3, "substrate": "bare α-MoO₃(010)", "series": ["Rh clusters on bare α-MoO₃(010), by the number of atoms", "Clusters of 3 atoms on bare α-MoO₃(010), by the metal", "Clusters of 3 Rh atoms, by the substrate"], "slab": "The slab was cut from the bulk crystal, with one double layer of octahedra, of which the lower Mo and two in three of their O are held. Its cell has 72 atoms. The face's indices are those of the setting Pbnm. The slab is one sheet. A metal can give electrons to this oxide's low empty band. Its energies would then depend more on the cell, the k-mesh and any self-trapping, which weren't tested here.", "method": "Plane-wave PAW DFT, with a dipole correction, a 2×2 k-mesh shifted off Γ and 0.03 eV of Gaussian smearing, from which the energies are extrapolated to none. r²SCAN+rVV10 (cutoff 570 eV) chose the structures. PBEsol (510 eV) and rev-vdW-DF2 (510 eV) relaxed those again wherever they give a value, with no wider search. All are on r²SCAN+rVV10's lattice. In the DFT code each final energy had a search for lower electronic states with collinear spins, which doesn't try every magnetic order. There is no spin–orbit, zero-point or thermal term, and no vibrations were calculated. The free atom is in each method's lowest state, which needn't be the real atom's.", "search": "The learned potentials PET-MAD-S v1.6.0 and PET-OMat-S v1.0.0 (with D3) and a third one relaxed 370 random, grown and altered starts, and any that split or came within 4.3 Å of its periodic image was dropped. r²SCAN+rVV10 at 450 eV on a 1×1 k-mesh shifted off Γ began to relax 17 of their low structures, and went on with 9, of which 3 had the full settings. A potential also chose some of the relaxations' steps, but every structure here ends on DFT's own forces (at most 0.06 eV/Å, or 0.08 in the other relaxed methods).", "definitions": "A cluster is heaped if an atom sits on top of others, or stands over 1.2 Å above one and clearly further from the slab, so an upright one counts. Any other is called flat, and can be tilted, puckered or even three-dimensional. Either may be a saddle. One under which a bond of the slab has parted counts apart, as reacted. Reactions, alloying and defects weren't searched for. But for their difference, the energies are of the lower of flat and heaped, and a positive binding is a gain.", "known_errors": "This method missed our own marks against measurements. In r²SCAN+rVV10, dimers' binding on metals had a median error of 47% (0.09 eV; always guessing the measured median gives 34%), too strong in 6 of 14, with the right sign in 10 of 11 changes over 0.1 eV. Lone atoms' binding, nearly all on metals, had a median error of 26% (0.53 eV; always guessing the measured median gives 15%), too strong in 21 of 26, with the right sign in 48 of 62 changes over 0.1 eV. Whether the flat cluster of six is the lower gave the observed wetting in 50 of 59 pairs, and wrongly said 'wets' in 9 and 'does not wet' in 0, while guessing that metals alone are wetted gets 50. No nitride, silica or passivated face was among these. A search of twice the effort from another seed, on 25 random pairs of this sort, ended over 0.1 eV lower for 8 of 129 structures and as much higher for 1 (by at most 1.2 eV, or 11% of that one's binding against free atoms). It found 6 forms that the first hadn't, and missed 3. With a denser mesh (and a metal one layer thicker) or a wider sheet, the binding per atom of 12 clusters of four against free atoms moved by at most 0.09 eV (2%). Heaped less flat moved by at most 0.11 eV (10% of its mean size), but for one case whose new search missed the lowest heap, by 2.0 eV.", "doubts": ["Some of these results are doubtful; see the notes after them."], "note": "Its heaped form reaches 2.0 Å deeper than the flat one, into the surface or a hollow of it, and so isn't a mound on top.", "energies_eV": {"heaped less flat, for the whole cluster (positive if flat is lower)": {"r²SCAN+rVV10": 0.22, "PBEsol": 0.08, "rev-vdW-DF2": 0.23}, "binding per atom, against lone adatoms": {"r²SCAN+rVV10": 0.25, "PBEsol": 0.41, "rev-vdW-DF2": 0.36}, "binding of the last atom, against a lone adatom": {"r²SCAN+rVV10": 0.33, "PBEsol": 0.56, "rev-vdW-DF2": 0.5}, "energy per atom over the bulk metal": {"r²SCAN+rVV10": 2.05, "PBEsol": 2.04, "rev-vdW-DF2": 1.99}, "binding per atom, against free atoms": {"r²SCAN+rVV10": 3.74, "PBEsol": 4.63, "rev-vdW-DF2": 4.12}}, "agreement_on_the_sign": {"heaped less flat, for the whole cluster (positive if flat is lower)": "all 3 methods agree", "binding per atom, against lone adatoms": "all 3 methods agree"}, "structures_in_r²SCAN+rVV10": {"surface_cell_ang": [[11.04, 0.0], [0.0, 11.71]], "flat": {"shape": "planar", "raised_atoms": 0, "distances_between_neighbours_ang": [2.53, 2.54], "each_atom's_nearest_in_the_slab_ang": ["O 1.94, O 1.99", "O 1.95, O 1.98", "O 1.95, O 2.00"], "heights_over_the_clean_slab's_highest_atom_but_H_ang": [0.31, 0.24, 0.24], "largest_move_of_a_slab_atom_but_H_ang": 0.45, "bader_charge_e": 1.41, "atoms'_Hirshfeld_moments_muB": [0.4, 0.1, 0.4], "moment_of_the_cell_muB": 1.0, "highest_filled_and_lowest_empty_level_on_the_mesh_from_the_vacuum_eV": [-6.26, -5.54], "binding_within_the_cluster_lifted_off_and_frozen_eV": 4.4, "binding_of_that_frozen_cluster_to_the_slab_eV": 6.82, "distance_to_its_periodic_image_ang": 8.1, "atoms_from_its_middle_ang": ["Rh -1.19 -0.01 0.05", "Rh 0.59 -1.79 -0.02", "Rh 0.59 1.80 -0.02"], "nearest_slab_atoms_ang": ["O -1.38 -1.93 -0.03", "O 2.54 -1.87 -0.14", "O 2.53 2.02 -0.14", "O -1.40 1.97 -0.04", "Mo -1.15 -1.59 -1.94", "Mo -1.13 2.12 -1.92", "Mo 2.40 -1.68 -1.92", "O -1.15 0.06 -2.59", "O 0.62 -1.96 -2.67", "O 0.65 1.96 -2.68", "Mo 2.42 2.21 -1.92", "O 2.42 0.04 -2.12", "O -1.17 -3.83 -2.03", "O -1.18 3.85 -2.07"]}, "heaped": {"shape": "planar", "raised_atoms": 1, "distances_between_neighbours_ang": [2.64, 2.75], "each_atom's_nearest_in_the_slab_ang": ["O 1.98, O 1.99, O 2.01, O 2.01", "O 1.96, O 2.00", "O 1.96, O 1.98"], "heights_over_the_clean_slab's_highest_atom_but_H_ang": [-1.79, 0.29, 0.3], "largest_move_of_a_slab_atom_but_H_ang": 0.57, "bader_charge_e": 1.74, "atoms'_Hirshfeld_moments_muB": [0.3, 0.1, -0.3], "moment_of_the_cell_muB": 1.0, "highest_filled_and_lowest_empty_level_on_the_mesh_from_the_vacuum_eV": [-6.16, -5.89], "binding_within_the_cluster_lifted_off_and_frozen_eV": 3.56, "binding_of_that_frozen_cluster_to_the_slab_eV": 7.44, "distance_to_its_periodic_image_ang": 7.9, "atoms_from_its_middle_ang": ["Rh 1.83 0.68 -1.39", "Rh 0.03 0.59 0.69", "Rh -1.86 -1.26 0.70"], "nearest_slab_atoms_ang": ["O 0.12 -1.37 0.72", "O -3.81 -1.19 0.55", "O 3.81 0.68 -1.35", "O -0.09 0.71 -1.92", "O -0.19 2.57 0.53", "O 1.87 -1.32 -1.58", "O 1.83 2.67 -1.65", "Mo -0.13 -1.08 -1.16", "O 1.85 0.61 -3.95", "Mo -3.59 -1.00 -1.21", "O -1.84 -1.23 -2.00", "Mo 3.75 2.66 -1.08", "Mo -0.12 2.83 -1.20", "Mo 3.81 -1.50 -1.11", "Mo 1.85 2.34 -4.17", "O -0.05 -3.13 -1.36", "O -3.59 -3.14 -1.43"]}}, "lone_adatom": {"binding_against_the_free_atom_eV": {"r²SCAN+rVV10": 3.49, "PBEsol": 4.23, "rev-vdW-DF2": 3.76}, "in_r²SCAN+rVV10": {"each_atom's_nearest_in_the_slab_ang": ["O 1.94, O 1.94"], "heights_over_the_clean_slab's_highest_atom_but_H_ang": [0.2], "largest_move_of_a_slab_atom_but_H_ang": 0.25, "bader_charge_e": 0.61, "atoms'_Hirshfeld_moments_muB": [0.9], "moment_of_the_cell_muB": 1.0, "highest_filled_and_lowest_empty_level_on_the_mesh_from_the_vacuum_eV": [-7.09, -6.12]}}, "free_atom's_unpaired_electrons": {"r²SCAN+rVV10": 3.0, "PBEsol": 3.0, "rev-vdW-DF2": 3.0, "HSE06+D3(BJ)": 3.0}, "bulk_metal_cohesive_energy_eV": {"r²SCAN+rVV10": 5.79, "PBEsol": 6.67, "rev-vdW-DF2": 6.11}, "clean_slab_in_r²SCAN+rVV10": {"band_edges_from_the_vacuum_on_a_2x2_mesh_through_Gamma_eV": [-8.91, -6.58]}, "other_runs": "Those of the lone adatom, the clean slab and the other references are in this pair's record of two atoms, and each smaller cluster's in its own.", "notes_on_the_results": {"doubts": ["An atom of the heaped cluster of 2 lies 1.7 Å below the slab's highest atom but H, and so in the surface or a hollow of it.", "Under the heaped cluster, a slab atom over 4.5 Å away moved by 0.4 Å, so its energy may include a change of the surface itself.", "An atom of the heaped cluster lies 1.8 Å below the slab's highest atom but H, and so in the surface or a hollow of it.", "The program questioned the state or energy of the lone adatom in HSE06+D3(BJ) (dispersion_reference_change), the flat cluster of 2 in HSE06+D3(BJ) (dispersion_reference_change), the heaped cluster of 2 in HSE06+D3(BJ) (dispersion_reference_change) and the clean slab in HSE06+D3(BJ) (dispersion_reference_change)."]}, "run_times": ["relaxations with a learned potential, and not DFT, 4 runs (75 atoms): 1 to 6 s each on one shared H100.", "search for a cluster's structures on the learned potential PET-MAD-S v1.6.0 (75 atoms): 943 s on 8 vCPUs (AMD EPYC).", "search for a cluster's structures on the learned potential PET-OMat-S v1.0.0 (75 atoms): 555 s on 8 vCPUs (AMD EPYC).", "r²SCAN+rVV10 points of a first look at a cluster, in the DFT code, 6 runs (75 atoms): 197 to 330 s each on 8 vCPUs (AMD EPYC, AMD EPYC 9755).", "r²SCAN+rVV10 points of a first look at a cluster (first steps chosen on PET-OMat-S v1.0.0, corrected to them), in the DFT code, 7 runs (75 atoms): 218 to 372 s each on 8 vCPUs (AMD EPYC, AMD EPYC 9755).", "r²SCAN+rVV10 points of a first look at a cluster (first steps chosen on PET-MAD-S v1.6.0, corrected to them), in the DFT code, 4 runs (75 atoms): 249 to 441 s each on 8 vCPUs (AMD EPYC, AMD EPYC 9755).", "r²SCAN+rVV10 points that relax a cluster, in the DFT code, 3 runs (75 atoms): 297 to 447 s each on 8 vCPUs (AMD EPYC 9755, Intel Xeon).", "r²SCAN+rVV10 points that relax a cluster (first steps chosen on PET-OMat-S v1.0.0, corrected to them), in the DFT code, 5 runs (75 atoms): 813 to 1,652 s each on 8 vCPUs (AMD EPYC 9755, Intel Xeon).", "r²SCAN+rVV10 points that relax a cluster (first steps chosen on PET-MAD-S v1.6.0, corrected to them), in the DFT code (75 atoms): 775 s on 8 vCPUs (Intel Xeon).", "r²SCAN+rVV10 points that relax a cluster, with the search for lower states, in the DFT code, 2 runs (75 atoms): 355 to 517 s each on 16 vCPUs (AMD EPYC, Intel Xeon 6975P-C).", "r²SCAN+rVV10 points that relax a cluster, with the search for lower states (first steps chosen on PET-MAD-S v1.6.0, corrected to them), in the DFT code (75 atoms): 1,174 s on 16 vCPUs (Intel Xeon).", "PBEsol points that relax a cluster, with the search for lower states, in the DFT code (75 atoms): 661 s on 16 vCPUs (Intel Xeon).", "rev-vdW-DF2 points that relax a cluster, with the search for lower states, in the DFT code (75 atoms): 212 s on 16 vCPUs (AMD EPYC).", "r²SCAN+rVV10 single points of a cluster lifted off its slab, with the search for lower states, in the DFT code, 2 runs (3 atoms): 936 to 2,070 s each on 8 vCPUs (Intel Xeon).", "PBEsol points that relax a cluster, with the search for lower states (first steps chosen on PET-MAD-S v1.6.0, corrected to them), in the DFT code (75 atoms): 1,074 s on 16 vCPUs (Intel Xeon).", "rev-vdW-DF2 points that relax a cluster, with the search for lower states (first steps chosen on PET-MAD-S v1.6.0, corrected to them), in the DFT code (75 atoms): 1,255 s on 16 vCPUs (Intel Xeon)."]}